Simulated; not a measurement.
{"series": "Ordered monolayers: R = octadecyl; bare Ru(10-10); 3.49 molecules per nm²", "what_changes": "the head", "about": "These values are gathered from the members' own records, and the series may have further members that aren't given here. A pair of members is compared in the methods that have both. The methods disagree on it if two put it in opposite orders, each by more than any stated margin, and it's otherwise too close to tell if one is within that margin. Signs are counted likewise. A percentage is null where the mean size is within the margin. Agreement between methods doesn't show that they're right.", "quantities": [{"quantity": "the energy of the equation, per molecule, in eV", "methods_and_checks": ["Plane-wave PAW DFT in VASP 6.6.1, at 0 K with no vibrations. rev-vdW-DF2 relaxed the structures, and r²SCAN+rVV10, optB88-vdW and BEEF-vdW are single points on those. These calculations missed our marks against measured monolayers, as their changes of work function are off by 69 to 87%, mostly too negative, and their energies are unchecked. A second, harder search of 55 random layers found a packing over 0.1 eV lower for 3 of them, by up to 0.3 eV (16%). It moved their changes of work function, which depend strongly on the packing, by about 0.14 eV (12%) on average, and by up to 1.6 eV."], "members": [{"member": "R–COOH → RCOO* + ½ H₂", "note": "optB88-vdW gave no energy, since one of its runs didn't converge or stopped.", "rev-vdW-DF2": -3.25, "r²SCAN+rVV10": -3.4, "BEEF-vdW": -2.74}, {"member": "R–NH₂ → RNH₂*", "note": "optB88-vdW gave no energy, since one of its runs didn't converge or stopped.", "rev-vdW-DF2": -2.78, "r²SCAN+rVV10": -2.99, "BEEF-vdW": -1.88}, {"member": "R–PO(OH)₂ → RPO₃H* + ½ H₂", "note": "optB88-vdW gave no energy, since one of its runs didn't converge or stopped.", "rev-vdW-DF2": -3.78, "r²SCAN+rVV10": -4.0, "BEEF-vdW": -3.04}, {"member": "R–SH → RS* + ½ H₂", "note": "optB88-vdW gave no energy, since one of its runs didn't converge or stopped.", "rev-vdW-DF2": -3.81, "r²SCAN+rVV10": -3.97, "BEEF-vdW": -3.1}], "agreement": {"margin": 0.1, "all methods": {"on_each_member's_sign": {"agree": 4, "disagree": 0}, "on_each_pair's_order": {"agree": 5, "disagree": 0, "too_close_to_tell": 1}}, "r²SCAN+rVV10 against rev-vdW-DF2": {"on_each_member's_sign": {"agree": 4, "disagree": 0}, "on_each_pair's_order": {"agree": 5, "disagree": 0, "too_close_to_tell": 1}, "mean_difference": -0.185, "mean_absolute_difference_as_percent_of_the_mean_size": 5.4, "mean_absolute_difference_in_changes_between_members_as_percent_of_their_mean_size": 7.2}, "BEEF-vdW against rev-vdW-DF2": {"on_each_member's_sign": {"agree": 4, "disagree": 0}, "on_each_pair's_order": {"agree": 5, "disagree": 0, "too_close_to_tell": 1}, "mean_difference": 0.715, "mean_absolute_difference_as_percent_of_the_mean_size": 21.0, "mean_absolute_difference_in_changes_between_members_as_percent_of_their_mean_size": 33.1}}}, {"quantity": "the change of work function, in eV", "methods_and_checks": ["Plane-wave PAW DFT in VASP 6.6.1, at 0 K with no vibrations. rev-vdW-DF2 relaxed the structures, and r²SCAN+rVV10, optB88-vdW and BEEF-vdW are single points on those. These calculations missed our marks against measured monolayers, as their changes of work function are off by 69 to 87%, mostly too negative, and their energies are unchecked. A second, harder search of 55 random layers found a packing over 0.1 eV lower for 3 of them, by up to 0.3 eV (16%). It moved their changes of work function, which depend strongly on the packing, by about 0.14 eV (12%) on average, and by up to 1.6 eV."], "members": [{"member": "R–COOH → RCOO* + ½ H₂", "note": "optB88-vdW gave no energy, since one of its runs didn't converge or stopped.", "rev-vdW-DF2": -1.24, "r²SCAN+rVV10": -1.21, "BEEF-vdW": -1.06}, {"member": "R–NH₂ → RNH₂*", "note": "optB88-vdW gave no energy, since one of its runs didn't converge or stopped.", "rev-vdW-DF2": -2.61, "r²SCAN+rVV10": -2.63, "BEEF-vdW": -2.54}, {"member": "R–PO(OH)₂ → RPO₃H* + ½ H₂", "note": "optB88-vdW gave no energy, since one of its runs didn't converge or stopped.", "rev-vdW-DF2": -1.28, "r²SCAN+rVV10": -1.21, "BEEF-vdW": -1.11}, {"member": "R–SH → RS* + ½ H₂", "note": "optB88-vdW gave no energy, since one of its runs didn't converge or stopped.", "rev-vdW-DF2": -1.45, "r²SCAN+rVV10": -1.41, "BEEF-vdW": -1.3}], "agreement": {"margin": 0.3, "all methods": {"on_each_member's_sign": {"agree": 4, "disagree": 0}, "on_each_pair's_order": {"agree": 3, "disagree": 0, "too_close_to_tell": 3}}, "r²SCAN+rVV10 against rev-vdW-DF2": {"on_each_member's_sign": {"agree": 4, "disagree": 0}, "on_each_pair's_order": {"agree": 3, "disagree": 0, "too_close_to_tell": 3}, "mean_difference": 0.03, "mean_absolute_difference_as_percent_of_the_mean_size": 2.4, "mean_absolute_difference_in_changes_between_members_as_percent_of_their_mean_size": 6.5}, "BEEF-vdW against rev-vdW-DF2": {"on_each_member's_sign": {"agree": 4, "disagree": 0}, "on_each_pair's_order": {"agree": 3, "disagree": 0, "too_close_to_tell": 3}, "mean_difference": 0.142, "mean_absolute_difference_as_percent_of_the_mean_size": 8.7, "mean_absolute_difference_in_changes_between_members_as_percent_of_their_mean_size": 8.2}}}]}